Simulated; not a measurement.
{"film": "amorphous In–Ga oxide (In:Ga = 1:2)", "defect": "one added O", "series": "Added O atoms in amorphous In–Ga oxide (In:Ga = 1:2), from site to site", "method": "Plane-wave PAW DFT in our DFT code, at the one k-point (¼, ¼, ¼) and at the film's own fixed lattice. r²SCAN found the structures, with the middle of a smooth cutoff at 330 eV in the searches and then at 540 eV. HSE06, DD-PBE0 and HISS are single points at those structures, at 510 eV. DD-PBE0 has 1/ε∞ = 0.284 of exact exchange, by the film's calculated ε∞, and HISS is a double range-separated hybrid. An even number of electrons was relaxed without spin, and then tested for a lower magnetic state in r²SCAN, but in the hybrids only at a peroxide's saddles with a narrow gap. \"HSE06, relaxed\" is no single point, but has each structure converged again in HSE06. At each charge DFT relaxed starting structures about the site. Where a first round of those gave a form of the wanted sort, with an even number of electrons, a learned potential proposed more. The lowest form of that sort was taken, which needn't be the lowest in the cell. Where hops were searched, it then settled, step by step, into any lower minimum that it reaches with its charge kept, either over less than 0.2 eV or, if that minimum is no hop away, by a way no higher than its lowest hop. The film wasn't annealed about it. At −2 the added O is an oxide ion like the rest, and is taken to be the one that is left over when all O are matched to the perfect film's sites by the least movement. At 0 two O are bonded, as a peroxide. The first starts lay within about 3.5 Å of the chosen O, and were followed wherever they relaxed to. The charge −1, which has one hole within 4.2 Å of the added O, was searched from their forms. A single hole counts as trapped if two atoms have at least 0.45 of its spin in r²SCAN, by Hirshfeld's moments. r²SCAN tends to spread a hole, and to distort the film too little about it. It may find none where a hybrid would, and the hybrids' single points may bind one too weakly. That, or a missed form, would make the correlation energy U too low. So a hole was also relaxed in HSE06 directly, with the metals pushed back from one O near the defect, and the spin set there. It began from r²SCAN's lowest minimum, or from the form with no hole, and r²SCAN's starts may include its result. In \"HSE06, relaxed\", levels and comparisons between sites take the lower of the two forms, unless that hole went over 4.2 Å away. Where it's over 0.1 eV the lower, those comparisons leave out the other methods' values that involve this charge, as a film's means always do. They leave out those values in every method where HSE06's hole didn't stay at the defect, and r²SCAN's lies over 0.2 eV above one that spread or went elsewhere. A hop moves the defect by over 1.5 Å, or changes which anions are bonded to each other. It keeps its charge all the way, and in r²SCAN has a barrier back of at least 0.15 eV. Ways on which the charge leaves for a band weren't aimed at, and don't count. An oxide ion often moves by pushing on the next, so any O within 3 Å of it may make that move. But where the spare's own place moves no more than 1.5 Å, it's called a rearrangement, and isn't ranked among the ion's hops. A peroxide's paths were searched without spin, so a lower one on which its two holes part would be missed. A hop's barrier is r²SCAN's highest saddle over the start, with no zero-point energy or correction for images. Where it has several, those within 0.1 eV of that one were tested too, and some lower ones, as where its prefactor is large. So was every saddle at which a peroxide's bond is over 1.6 Å long, or shared with a third O, as the hybrids raise those. Its rate adds the waiting time over any of them that lengthens the wait by a quarter or more in some method. An untested one may still be the slowest. A rate is along that one way, and counts no time in any minimum but the start. A hop's end may fall further. A single hop may be undone, so these aren't the activation energies of diffusion. Climbing-image nudged elastic bands (NEBs) ran towards the likeliest neighbouring minima. A saddle was sought at each hump, and any that converged was relaxed down both sides, until saddles, or NEBs with no hump, joined the two ends, or a few rounds had run. The lowest hops found are given, with each sort of end in turn. Rates are from harmonic transition-state theory with quantum modes and no thermal expansion, times Skodje and Truhlar's tunnelling factor for a parabolic barrier. A prefactor is one saddle's rate divided by exp(−barrier/kT), so it includes the zero-point energy, which the barrier leaves out. Every method's rate has r²SCAN's prefactor, in which any other mode within 15 cm⁻¹ of zero counts as 15. The modes are the whole cell's, at the lower cutoff. Structures and charges are r²SCAN's. A way that was still unjoined after a few rounds of NEBs was dropped, unless those put it under every joined hop, in which case more were run. In, Ga and Zn count as bonded to O, F or N within 2.65, 2.35 and 2.5 Å, and to Cl within 0.35 more. Two anions are bonded within 2.1 Å, or 2.3 with Cl. A metal's count of O leaves out an added O₂. Its bond to O is broken or made if it passes that length by 0.15 Å on both sides.", "film's_making": "The film is modelled by 8 cubic, periodic and stoichiometric cells of 180 atoms, with no surface and no hydrogen of their own. A learned potential cooled each from a melt, at 10 K/ps from 1,900 to 700 K, at no pressure. r²SCAN relaxed the cells to zero pressure, though a cube keeps a shear stress of about 1 GPa, and aged them: it put a vacancy (neutral, and +2) or a proton at each O, or a hydride beside each metal atom, relaxed, undid that and relaxed again, and kept any form that was over 0.04 eV lower with no O–O or metal–metal bond. A wider search can still find lower ones. A sputtered or ALD film isn't made so, and its structure may differ.", "known_errors": "At 14 sites of seven such defects in two compositions, r²SCAN's search was repeated with about twice the starts and paths. Two, of F and Cl in an O's place, found lower starts and hadn't ended. Of the others' 14 lowest barriers, eight stayed within 0.05 eV, and six fell, by 3 to 23%, so a lower hop is often missed. Converged again in cells four times as large, in r²SCAN at the lower cutoff, 13 barriers moved by 0.06 eV (root mean square; 4% of their mean), and one of them by about 20%. Another, which moves 26 atoms, didn't converge there. At the same structures, 94 r²SCAN barriers, none of them O₂'s, differed in VASP by 0.05 eV (root mean square; 4% of their mean), and the oxide ion's by 9%. Against the RPA at the same structures, 131 barriers of F, Cl, N₂ and the oxide ion differed by 8% in r²SCAN, 4% in HSE06, 5% in DD-PBE0 and 14% in HISS (root mean squares, over their mean of 1.3 eV). But 31 of a peroxide were on average 5% under the RPA's in r²SCAN, and 28% over it in HSE06, 33% in DD-PBE0 and 55% in HISS. These defects' prefactors weren't tested, and nor was the harmonic approximation.", "lab_check": "We know of no measured barrier or rate that is surely this defect's, so these values are unchecked.", "cell": {"atoms": "In24 Ga48 O108", "side_Å": 13.18, "film's_density_g/cm³": 5.82}, "site": "cell 8, site 95, an O that was chosen at random, apart from its cell's others", "charges": [{"charge": "−2", "start": {"it_is": "an oxide ion", "its_anions": [{"atom": "O", "its_metals_(and_how_many_O_each_has)": "Ga at 1.94 Å (5 O), Ga at 1.95 Å (5 O), In at 2.08 Å (5 O)", "Bader_charge_e": -1.28}]}, "other_charges'_lowest_forms,_with_electrons_at_the_conduction_edge": {"0": {"away_Å": 3.9, "over_this_start,_with_that_move_but_no_barrier_eV": {"r²SCAN": 2.38, "HSE06": 2.71, "DD-PBE0": 3.59, "HISS": 3.53, "HSE06, relaxed": 2.75}}, "−1": {"away_Å": 0.1, "over_this_start,_with_that_move_but_no_barrier_eV": {"r²SCAN": 1.14, "HSE06": 1.51, "DD-PBE0": 1.95, "HISS": 1.94, "HSE06, relaxed": 1.52}}}, "search": "22 relaxations at neighbouring places, 22 NEBs and 26 saddles, some of which may be the same", "hops": [{"hop": "the spare oxide ion moves on", "the_spare's_place_moves,_whichever_O_takes_it,_by_Å": 4.69, "saddles_on_the_way": 3, "film's_change": {"furthest_move": "O by 2.35 Å", "move_over_0.5_Å": "5 O and 2 Ga", "bonds_broken": "3 In–O and 4 Ga–O", "bonds_made": "3 In–O and 4 Ga–O"}, "saddle": {"its_unstable_mode_moves_most": "O", "moving_O's_metals": "Ga at 1.83 Å (5 O), In at 2.02 Å (6 O)", "atoms_within_3.5_Å_of_the_moving_O_xyz": "O 0.00 0.00 0.00; Ga 1.02 -0.73 -1.33; In -0.27 0.89 1.80; Ga -0.79 -2.21 1.09; O 0.34 -2.55 -0.49; Ga 0.92 2.29 -0.91; O 1.77 1.01 -1.92; O -0.28 -0.84 -2.69; O -0.89 -1.05 2.60; O 0.68 2.76 0.91; O -0.83 2.38 -1.60; O -2.82 -0.10 -1.39; O 1.76 0.78 2.48; O -2.42 1.15 1.70; In -1.56 0.82 -2.79; O 1.98 -2.07 1.70; Ga -3.34 0.51 0.31; O 2.65 -1.66 -1.50", "imaginary_wavenumber_cm⁻¹": 172}, "end": {"it_is": "an oxide ion", "its_anions": [{"atom": "O", "its_metals_(and_how_many_O_each_has)": "Ga at 1.90 Å (5 O), Ga at 1.91 Å (5 O), Ga at 1.99 Å (5 O)", "Bader_charge_e": -1.35}]}, "end_over_the_start_eV": {"r²SCAN": 0.57, "HSE06": 0.6, "DD-PBE0": 0.62, "HISS": 0.65, "HSE06, relaxed": 0.6}, "barrier_eV": {"r²SCAN": 0.95, "HSE06": 0.99, "DD-PBE0": 1.02, "HISS": 1.08, "HSE06, relaxed": 0.99}, "barrier's_range_across_methods": {"eV": 0.13, "percent_of_their_mean": 13}, "zero-point_change_eV": -0.05, "rates": {"100 °C": {"prefactor_THz": 120.0, "log10_of_the_rate_per_second": {"r²SCAN": 1.3, "HSE06": 0.7, "DD-PBE0": 0.3, "HISS": -0.5, "HSE06, relaxed": 0.8}, "range_in_decades": 1.8}, "250 °C": {"prefactor_THz": 110.0, "log10_of_the_rate_per_second": {"r²SCAN": 4.9, "HSE06": 4.5, "DD-PBE0": 4.2, "HISS": 3.6, "HSE06, relaxed": 4.5}, "range_in_decades": 1.3}, "400 °C": {"prefactor_THz": 99.0, "log10_of_the_rate_per_second": {"r²SCAN": 6.9, "HSE06": 6.6, "DD-PBE0": 6.3, "HISS": 5.9, "HSE06, relaxed": 6.6}, "range_in_decades": 1.0}}}, {"hop": "the spare oxide ion moves on", "the_spare's_place_moves,_whichever_O_takes_it,_by_Å": 1.89, "saddles_on_the_way": 3, "film's_change": {"furthest_move": "O by 1.89 Å", "move_over_0.5_Å": "5 O and 2 Ga", "bonds_broken": "2 In–O and 2 Ga–O", "bonds_made": "1 In–O and 5 Ga–O"}, "saddle": {"its_unstable_mode_moves_most": "O", "moving_O's_metals": "Ga at 1.91 Å (5 O), Ga at 1.92 Å (5 O), In at 2.60 Å (7 O)", "atoms_within_3.5_Å_of_the_moving_O_xyz": "O 0.00 0.00 0.00; Ga -0.84 -0.80 1.52; Ga 1.39 0.40 -1.26; Ga -0.26 -2.20 -0.98; O -1.83 -1.76 0.12; In 0.52 2.08 1.48; O 1.52 2.08 -0.42; O 1.50 -1.68 -1.48; O 0.34 -2.22 1.66; O -0.46 0.53 2.79; O 0.54 0.83 -2.88; O -2.19 1.42 -1.65; O 2.68 -0.52 1.47; In -2.85 -0.57 -1.43; O -1.54 2.57 1.34; Ga -2.63 2.04 0.05; O -1.45 -1.88 -2.46", "imaginary_wavenumber_cm⁻¹": 169}, "end": {"it_is": "an oxide ion", "its_anions": [{"atom": "O", "its_metals_(and_how_many_O_each_has)": "Ga at 1.91 Å (5 O), Ga at 1.95 Å (5 O), Ga at 1.97 Å (5 O)", "Bader_charge_e": -1.33}]}, "end_over_the_start_eV": {"r²SCAN": 0.79, "HSE06": 0.75, "DD-PBE0": 0.74, "HISS": 0.74, "HSE06, relaxed": 0.74}, "barrier_eV": {"r²SCAN": 0.99, "HSE06": 1.03, "DD-PBE0": 1.04, "HISS": 1.12, "HSE06, relaxed": 1.03}, "barrier's_range_across_methods": {"eV": 0.13, "percent_of_their_mean": 13}, "zero-point_change_eV": -0.05, "rates": {"100 °C": {"prefactor_THz": 26.0, "log10_of_the_rate_per_second": {"r²SCAN": 0.1, "HSE06": -0.5, "DD-PBE0": -0.7, "HISS": -1.8, "HSE06, relaxed": -0.5}, "range_in_decades": 1.8}, "250 °C": {"prefactor_THz": 22.0, "log10_of_the_rate_per_second": {"r²SCAN": 3.8, "HSE06": 3.4, "DD-PBE0": 3.3, "HISS": 2.5, "HSE06, relaxed": 3.4}, "range_in_decades": 1.3}, "400 °C": {"prefactor_THz": 20.0, "log10_of_the_rate_per_second": {"r²SCAN": 5.9, "HSE06": 5.6, "DD-PBE0": 5.5, "HISS": 4.9, "HSE06, relaxed": 5.6}, "range_in_decades": 1.0}}}], "barriers_of_the_other_hops_that_were_found,_in_r²SCAN_at_the_lower_cutoff_eV": [1.55, 1.58, 2.35]}, {"charge": "0", "start": {"it_is": "a peroxide ion", "bonds": ["O–O at 1.519 Å"], "its_anions": [{"atom": "O", "its_metals_(and_how_many_O_each_has)": "Ga at 1.95 Å (5 O), In at 2.36 Å (6 O)", "Bader_charge_e": -0.71}, {"atom": "O", "its_metals_(and_how_many_O_each_has)": "Ga at 1.91 Å (4 O), In at 2.17 Å (6 O)", "Bader_charge_e": -0.72}]}, "other_charges'_lowest_forms,_with_electrons_at_the_conduction_edge": {"−1": {"away_Å": 3.9, "over_this_start,_with_that_move_but_no_barrier_eV": {"r²SCAN": -1.24, "HSE06": -1.19, "DD-PBE0": -1.63, "HISS": -1.59, "HSE06, relaxed": -1.23}}, "−2": {"away_Å": 3.9, "over_this_start,_with_that_move_but_no_barrier_eV": {"r²SCAN": -2.38, "HSE06": -2.71, "DD-PBE0": -3.59, "HISS": -3.53, "HSE06, relaxed": -2.75}}}, "search": "36 relaxations at neighbouring places, 12 NEBs and 14 saddles, some of which may be the same, with some steps of its lowest way taken from another search in this cell, whose relaxations and NEBs aren't in these counts", "hops": [{"hop": "the O–O bond passes to another pair of O", "saddles_on_the_way": 1, "film's_change": {"furthest_move": "O by 2.76 Å", "move_over_0.5_Å": "5 O and 2 Ga", "bonds_broken": "4 In–O and 4 Ga–O", "bonds_made": "2 In–O and 2 Ga–O"}, "saddle": {"its_unstable_mode_moves_most": "O", "bonds": ["O–O at 1.862 Å", "O–O at 2.008 Å"], "its_anions": [{"atom": "O", "its_metals_(and_how_many_O_each_has)": "Ga at 1.93 Å (4 O), Ga at 1.93 Å (4 O), In at 2.17 Å (5 O)", "Bader_charge_e": -1.04}, {"atom": "O", "its_metals_(and_how_many_O_each_has)": "Ga at 2.06 Å (5 O), In at 2.40 Å (7 O)", "Bader_charge_e": -0.63}, {"atom": "O", "its_metals_(and_how_many_O_each_has)": "Ga at 1.82 Å (5 O), In at 2.19 Å (6 O), In at 2.20 Å (7 O)", "Bader_charge_e": -1.1}], "moving_O's_metals": "Ga at 2.06 Å (5 O), In at 2.40 Å (7 O)", "atoms_within_3.5_Å_of_the_moving_O_xyz": "O 0.00 0.00 0.00; O 0.83 0.47 -1.60; O -0.81 -0.82 1.64; Ga -1.64 -1.25 0.08; In 1.38 -1.02 1.68; Ga 2.54 0.40 -0.73; O 2.37 1.01 1.02; O -1.08 -2.11 -1.49; O 2.45 -1.37 -0.21; Ga 0.20 2.27 -1.91; O -3.03 -0.10 -0.22; O -0.30 2.59 1.59; In -0.01 -1.06 -2.89; Ga 1.39 2.56 1.04; O 1.60 2.91 -0.85", "imaginary_wavenumber_cm⁻¹": 303}, "end": {"it_is": "a peroxide ion", "bonds": ["O–O at 1.498 Å"], "its_anions": [{"atom": "O", "its_metals_(and_how_many_O_each_has)": "Ga at 1.83 Å (4 O), In at 2.26 Å (6 O)", "Bader_charge_e": -0.72}, {"atom": "O", "its_metals_(and_how_many_O_each_has)": "In at 2.14 Å (6 O), In at 2.45 Å (6 O)", "Bader_charge_e": -0.67}]}, "end_over_the_start_eV": {"r²SCAN": -0.23, "HSE06": -0.33, "DD-PBE0": -0.35, "HISS": -0.48, "HSE06, relaxed": -0.34}, "barrier_eV": {"r²SCAN": 1.22, "HSE06": 1.53, "DD-PBE0": 1.6, "HISS": 1.8, "HSE06, relaxed": 1.54}, "barrier's_range_across_methods": {"eV": 0.57, "percent_of_their_mean": 37}, "zero-point_change_eV": -0.05, "rates": {"100 °C": {"prefactor_THz": 55.0, "log10_of_the_rate_per_second": {"r²SCAN": -2.8, "HSE06": -7.0, "DD-PBE0": -7.9, "HISS": -10.5, "HSE06, relaxed": -7.0}, "range_in_decades": 7.8}, "250 °C": {"prefactor_THz": 43.0, "log10_of_the_rate_per_second": {"r²SCAN": 1.9, "HSE06": -1.1, "DD-PBE0": -1.8, "HISS": -3.7, "HSE06, relaxed": -1.2}, "range_in_decades": 5.5}, "400 °C": {"prefactor_THz": 39.0, "log10_of_the_rate_per_second": {"r²SCAN": 4.4, "HSE06": 2.1, "DD-PBE0": 1.6, "HISS": 0.1, "HSE06, relaxed": 2.1}, "range_in_decades": 4.3}}}], "barriers_of_the_other_hops_that_were_found,_in_r²SCAN_at_the_lower_cutoff_eV": [1.47, 1.63, 1.91, 1.96, 2.07, 2.17], "notes": ["r²SCAN's search also met a minimum 0.23 eV under the start, with the defect 4.0 Å away and 7 of the atoms moved by over 0.5 Å.", "In r²SCAN, HSE06, DD-PBE0, HISS and relaxed HSE06, another charge's lowest form lies under the top of every hop that was found, so it may sooner change its charge in a film that has free electrons. Doing so in place may take more."]}], "note_on_the_runs": "A run of rough relaxations has up to four, with the time of all and the steps of the longest.", "run_times": ["rough r²SCAN relaxations of a search, in our DFT code, 15 runs (181 atoms): 369 to 2,294 s each on 4 vCPUs (AMD EPYC, Intel Xeon).", "rough r²SCAN bands, with their saddles and descents, in our DFT code, 34 runs (181 atoms): 229 to 4,370 s each on 4 vCPUs (AMD EPYC, AMD EPYC 9755, Intel Xeon).", "r²SCAN saddle search and single point, in our DFT code, 3 runs (181 atoms): 297 to 723 s each on 8 vCPUs (AMD EPYC, Intel Xeon).", "single points in HSE06, DD-PBE0, HISS, with the search for lower states, in our DFT code, 6 runs (181 atoms): 39 to 58 s each on one H100.", "HSE06 saddle search and single point, in our DFT code, 3 runs (181 atoms): 29 to 37 s each on one H100.", "r²SCAN relaxation and single point, in our DFT code, 3 runs (181 atoms): 178 to 269 s each on 8 vCPUs (AMD EPYC).", "HSE06 relaxation and single point, in our DFT code, 3 runs (181 atoms): 22 to 24 s each on one H100.", "the whole cell's rough r²SCAN force constants, by finite differences, in our DFT code, 5 runs (181 atoms): 195 to 246 s each on one H100."]}